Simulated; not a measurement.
{"property": "nucleation of a metal on a surface: a small cluster, flat against heaped", "metal": "Al", "atoms": 3, "substrate": "Rh(111)", "series": ["Al clusters on Rh(111), by the number of atoms", "Clusters of 3 atoms on Rh(111), by the metal", "Clusters of 3 Al atoms, by the substrate"], "slab": "The slab was cut from the bulk crystal, and its lowest 32 atoms are held. Its cell has 64 atoms.", "method": "Plane-wave PAW DFT, with a dipole correction, a 3×3 k-mesh and 0.15 eV of Gaussian smearing, from which the energies are extrapolated to none. PBEsol (cutoff 420 eV) chose the structures. r²SCAN+rVV10 (450 eV) and RPBE (420 eV) relaxed those again wherever they give a value, with no wider search. Each of these has its own lattice constant. In the DFT code each final energy had a search for lower electronic states with collinear spins, which doesn't try every magnetic order. There is no spin–orbit, zero-point or thermal term, and no vibrations were calculated. The free atom is in each method's lowest state, which needn't be the real atom's.", "search": "The learned potentials PET-MAD-S v1.6.0 and PET-OMat-S v1.0.0 (with D3) relaxed 200 random, grown and altered starts, and any that split or came within 4.3 Å of its periodic image was dropped. PBEsol at 420 eV on a 2×2 k-mesh shifted off Γ began to relax 6 of their low structures, and went on with 2, of which 1 had the full settings. A potential also chose some of the relaxations' steps, but every structure here ends on DFT's own forces (at most 0.06 eV/Å, or 0.08 in the other relaxed methods).", "definitions": "A cluster is heaped if an atom sits on top of others, or stands over 1.2 Å above one and clearly further from the slab, so an upright one counts. Any other is called flat, and can be tilted, puckered or even three-dimensional. Either may be a saddle. One under which a bond of the slab has parted counts apart, as reacted. Reactions, alloying and defects weren't searched for. But for their difference, the energies are of the lower of flat and heaped, and a positive binding is a gain.", "known_errors": "This method missed our own marks against measurements. In r²SCAN+rVV10, dimers' binding on metals had a median error of 47% (0.09 eV; always guessing the measured median gives 34%), too strong in 6 of 14, with the right sign in 10 of 11 changes over 0.1 eV. Lone atoms' binding, nearly all on metals, had a median error of 26% (0.53 eV; always guessing the measured median gives 15%), too strong in 21 of 26, with the right sign in 48 of 62 changes over 0.1 eV. Whether the flat cluster of six is the lower gave the observed wetting in 50 of 59 pairs, and wrongly said 'wets' in 9 and 'does not wet' in 0, while guessing that metals alone are wetted gets 50. No nitride, silica or passivated face was among these. A search of twice the effort from another seed, on 25 random pairs of this sort, ended over 0.1 eV lower for 8 of 129 structures and as much higher for 1 (by at most 1.2 eV, or 11% of that one's binding against free atoms). It found 6 forms that the first hadn't, and missed 3. With a denser mesh (and a metal one layer thicker) or a wider sheet, the binding per atom of 12 clusters of four against free atoms moved by at most 0.09 eV (2%). Heaped less flat moved by at most 0.11 eV (10% of its mean size), but for one case whose new search missed the lowest heap, by 2.0 eV.", "doubts": ["Some of these results are doubtful; see the notes after them."], "energies_eV": {"binding per atom, against lone adatoms": {"PBEsol": 0.16, "r²SCAN+rVV10": 0.15, "RPBE": 0.16}, "binding of the last atom, against a lone adatom": {"PBEsol": 0.4, "r²SCAN+rVV10": 0.39, "RPBE": 0.39}, "energy per atom over the bulk metal": {"PBEsol": -1.1, "r²SCAN+rVV10": -1.16, "RPBE": -0.96}, "binding per atom, against free atoms": {"PBEsol": 4.91, "r²SCAN+rVV10": 4.9, "RPBE": 4.11}}, "agreement_on_the_sign": {"binding per atom, against lone adatoms": "all 3 methods agree"}, "forms_not_found": {"heaped": "The potentials' search gave no heaped structure, so DFT tried none."}, "structures_in_PBEsol": {"surface_cell_ang": [[10.69, 0.0], [5.35, 9.26]], "flat": {"shape": "planar", "raised_atoms": 0, "distances_between_neighbours_ang": [2.79, 2.79, 2.8], "each_atom's_nearest_in_the_slab_ang": ["Rh 2.40, Rh 2.46, Rh 2.46", "Rh 2.40, Rh 2.46, Rh 2.46", "Rh 2.40, Rh 2.46, Rh 2.46"], "heights_over_the_clean_slab's_highest_atom_but_H_ang": [1.92, 1.92, 1.92], "largest_move_of_a_slab_atom_but_H_ang": 0.09, "bader_charge_e": 3.49, "atoms'_Hirshfeld_moments_muB": [0.0, 0.0, 0.0], "moment_of_the_cell_muB": 0.0, "work_function_eV": 4.53, "binding_within_the_cluster_lifted_off_and_frozen_eV": 4.1, "binding_of_that_frozen_cluster_to_the_slab_eV": 10.64, "distance_to_its_periodic_image_ang": 7.9, "atoms_from_its_middle_ang": ["Al 1.40 0.81 0.00", "Al -1.40 0.81 0.00", "Al 0.00 -1.61 0.00"], "nearest_slab_atoms_ang": ["Rh 2.73 1.57 -1.85", "Rh 0.00 -3.15 -1.85", "Rh -2.73 1.58 -1.85", "Rh 1.39 -0.80 -1.86", "Rh 0.00 1.61 -1.86", "Rh -1.39 -0.80 -1.86"]}}, "lone_adatom": {"binding_against_the_free_atom_eV": {"PBEsol": 4.75, "r²SCAN+rVV10": 4.75, "RPBE": 3.96}, "in_PBEsol": {"each_atom's_nearest_in_the_slab_ang": ["Rh 2.40, Rh 2.40, Rh 2.40"], "heights_over_the_clean_slab's_highest_atom_but_H_ang": [1.8], "largest_move_of_a_slab_atom_but_H_ang": 0.09, "bader_charge_e": 1.24, "atoms'_Hirshfeld_moments_muB": [0.0], "moment_of_the_cell_muB": 0.0, "work_function_eV": 4.85}}, "free_atom's_unpaired_electrons": {"PBEsol": 1.0, "r²SCAN+rVV10": 1.0, "RPBE": 1.0}, "bulk_metal_cohesive_energy_eV": {"PBEsol": 3.81, "r²SCAN+rVV10": 3.74, "RPBE": 3.16}, "clean_slab_in_PBEsol": {"work_function_eV": 5.29}, "other_runs": "Those of the lone adatom, the clean slab and the other references are in this pair's record of two atoms, and each smaller cluster's in its own.", "notes_on_the_results": {"doubts": ["The clean slab is magnetic in r²SCAN+rVV10, which may be an artefact, and the energies there include whatever of that magnetism the metal quenches."]}, "run_times": ["search for a cluster's structures on the learned potential PET-MAD-S v1.6.0 (67 atoms): 247 s on 8 vCPUs (Intel Xeon).", "search for a cluster's structures on the learned potential PET-OMat-S v1.0.0 (67 atoms): 187 s on 8 vCPUs (AMD EPYC).", "PBEsol points of a first look at a cluster (first steps chosen on PET-MAD-S v1.6.0, corrected to them), in the DFT code, 3 runs (67 atoms): 74 to 93 s each on 8 vCPUs (AMD EPYC 9755, Intel Xeon).", "PBEsol points of a first look at a cluster (first steps chosen on PET-OMat-S v1.0.0, corrected to them), in the DFT code, 3 runs (67 atoms): 53 to 56 s each on 8 vCPUs (AMD EPYC).", "PBEsol points that relax a cluster, with the search for lower states (first steps chosen on PET-MAD-S v1.6.0, corrected to them), in the DFT code (67 atoms): 246 s on 16 vCPUs (AMD EPYC).", "r²SCAN+rVV10 points that relax a cluster, with the search for lower states (first steps chosen on PET-MAD-S v1.6.0, corrected to them), in the DFT code (67 atoms): 632 s on 16 vCPUs (AMD EPYC).", "RPBE points that relax a cluster, with the search for lower states (first steps chosen on PET-MAD-S v1.6.0, corrected to them), in the DFT code (67 atoms): 411 s on 16 vCPUs (AMD EPYC).", "PBEsol single points of a cluster lifted off its slab, with the search for lower states, in the DFT code (3 atoms): 64 s on 8 vCPUs (AMD EPYC)."]}